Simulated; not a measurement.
{"material": "R3m MoS₂(0001) on P6₃mc ZnO(0001)A", "family": "junctions of semiconductors and insulators", "design": {"substrate": "ZnO", "film": "MoS2 R3m", "fit": 1}, "method": "One abrupt interface between two stoichiometric slabs in vacuum, at 0 K, with the film strained to the substrate. Indices are on the axes of each space group's standard setting. Each crystal was relaxed beforehand in r²SCAN+rVV10 in VASP. The learned potential PET-MAD ranked its faces and endings, and with D3 chose the arrangement, and but for magnetic metals and some other magnets set the film's thinning and inner displacements and each slab's far face, which DFT holds as they are. r²SCAN+rVV10 in our DFT code (PAW, 480 eV, dipole correction) relaxed up to 6 Å on each side of the interface, and the same atoms of each slab alone, for up to three pairs of endings. The values are those of the pair with the highest work of separation less the cost of its two cuts, which is the potential's less what the bare slabs gain in DFT. Band edges are those of the unstrained bulk crystals in HSE06, plus any spin–orbit shift from r²SCAN in VASP, lined up by the atoms' potentials in each slab's middle, and followed to the interface along any field there.", "check_against_measurements": {"summary": "The valence offsets were compared with published measurements on 103 pairs, whatever face was measured, and the conduction offsets on 40, many of them derived from measured gaps. They were 0.91 and 0.93 eV off (root mean square). Half of the valence offsets were within 0.38 eV, but 19 missed by over 1 eV, and the worst by 3.9 eV. Sorted afterwards, those with a face that is said to be made neutral by a partly filled plane, or with a warning of a field, did no better than predicting no change, and those with a gap of over 6 eV were about 1.2 eV off. The work and the dipole are unchecked. About a fifth of the library was added after this comparison: most of its magnets, ordered alloys and semimetals, every crystal of over 24 atoms, and those with Pr, Nd or a noble gas.", "properties": {"valence offset": {"bar": "missed, with a mean error in a change of 0.92 eV, against a bar of 0.35 and 1.76 for predicting no change", "least_change_taken_as_resolved": "0.95 eV"}, "conduction offset": {"bar": "missed, with a mean error in a change of 0.70 eV, against a bar of 0.35 and 1.42 for predicting no change", "least_change_taken_as_resolved": "0.95 eV"}}}, "known_limit": "Our DFT code often warns that a k-mesh, which is shifted off Γ, lacks the crystal's symmetry. For 107 bulk crystals with that warning, the HSE06 gaps were within 0.1 eV of VASP's. Its effect on the slabs is untested.", "warnings": ["Nothing tests how far the two crystals would react in time, or whether this interface could be grown. Other faces, endings or oxygen contents can give very different values."], "caution": "Some of these results are doubtful; see the notes after them.", "substrate": {"formula": "ZnO", "space_group": "P6_3mc", "lattice_lengths_A": [3.232, 3.232, 5.202], "face": "(0001)A", "cells_in_the_ending": 4, "outer_planes_before_relaxing": "Zn₃, O₄ at 0.6 Å, Zn₄ at 2.6 Å", "on_the_relaxed_bare_face": "each element's outermost atom lies at a depth of 0.0 Å for Zn and 0.2 Å for O", "hse06_gap_eV": 2.52, "r2scan_rvv10_gap_without_spin_orbit_coupling_eV": 1.19, "spin_orbit_coupling_included": true, "bare_ionisation_energy_eV": 6.13, "bare_electron_affinity_eV": 3.61}, "film": {"formula": "MoS2", "space_group": "R3m", "lattice_lengths_A": [3.178, 3.178, 18.608], "face": "(0001)", "cells_in_the_ending": 1, "outer_planes_before_relaxing": "S, Mo at 1.6 Å", "on_the_relaxed_bare_face": "each element's outermost atom lies at a depth of 0.0 Å for S and 1.5 Å for Mo", "note": "The lattice lengths are the unstrained crystal's, and the bare levels the strained film's.", "hse06_gap_eV": 1.41, "r2scan_rvv10_gap_without_spin_orbit_coupling_eV": 1.02, "spin_orbit_coupling_included": true, "bare_ionisation_energy_eV": 5.82, "bare_electron_affinity_eV": 4.41}, "fit": "4 cells of MoS₂(0001) on 4 of ZnO(0001)A, with [11-20] along [11-20], in 36.2 Å² and 120 atoms; the film is strained by +1.7% and +1.7% in the plane and −0.6% along its normal", "values": {"valence_offset_eV": 0.12, "conduction_offset_eV": -0.99, "work_of_separation_J_per_m2": 0.61, "shortest_distance_across_A": 2.6, "interface_dipole_eV": -0.2, "alignment": "between types I and II, as the two valence edges are nearly level"}, "standard_errors": {"valence_offset_eV": 0.14, "conduction_offset_eV": 0.14, "interface_dipole_eV": 0.14}, "definitions": {"valence_offset_eV": "The film's valence edge less the substrate's.", "conduction_offset_eV": "The film's conduction edge less the substrate's.", "work_of_separation_J_per_m2": "The energy to part the interface into two relaxed slabs, with the film still strained.", "shortest_distance_across_A": "The shortest distance between an atom of the substrate and one of the film.", "interface_dipole_eV": "How far joining raises the film's levels against the substrate's, from where a common vacuum level puts them.", "standard_errors": "Rough allowances for tied endings, a field in a slab, charge in r²SCAN's bands or a semimetal's gap on the k-mesh. They aren't statistical, and leave out the method's own error."}, "search": ["the learned potential PET-MAD, with D3's dispersion, relaxed 32 placings of 2 pairs of endings, and has a work of separation of 0.68 J/m² for this one", "ZnO(0001)A is made neutral by a partly filled outer plane, and ends, before relaxing and in 4 cells of its face, in Zn₃, O₄ at 0.6 Å, Zn₄ at 2.6 Å", "MoS₂ ends, before relaxing and in one cell of its face, in S, Mo at 1.6 Å"], "other_endings": ["in the same DFT with ZnO ending in O, Zn₄ at 2.0 Å, O₄ at 2.6 Å, which ranks 0.35 J/m² behind: valence offset +1.83 eV, conduction offset +0.72 eV, dipole +0.23 eV and work of separation 0.28 J/m², with a bare ionisation energy of 7.42 eV for ZnO and S–O nearest across (its joined cell's furthest atom, of O, moved 0.83 Å; less sure, for a field in a slab, charge in r²SCAN's own bands, states deep in a bare slab's gap and a rearranged bare slab)"], "bonding": "shortest distance across 2.60 Å (S–Zn, the film's atom first); contacts within 1.17 times their covalent radii and 0.7 Å of both atoms' shortest: S–Zn 8.3 per nm² at 2.60 Å", "structure": {"cell_A": [[6.464, 0.0, 0.0], [-3.232, 5.598, 0.0], [0.0, 0.0, 60.48]], "symbols": "Zn O O O O Zn Zn Zn Zn O O O O Zn Zn Zn Zn O O O O Zn Zn Zn Zn O O O O Zn Zn Zn Zn O O O O Zn Zn Zn Zn O O O O Zn Zn Zn Zn O O O O Zn Zn Zn Zn O O O O Zn Zn Zn Zn O O O O Zn Zn Zn S Mo S S Mo S S Mo S S Mo S S Mo S S Mo S S Mo S S Mo S S Mo S S Mo S S Mo S S Mo S S Mo S S Mo S S Mo S S Mo S", "substrate_atoms": 72, "positions_from_the_learned_potential_A": [[-1.61, 2.81, 7.16], [4.85, 1.05, 7.99], [3.32, 3.68, 7.99], [1.62, 0.94, 8.07], [-0.1, 3.69, 7.99], [1.62, 4.67, 8.39], [3.12, 1.81, 8.77], [-1.62, 4.8, 8.77], [0.11, 1.8, 8.76], [1.62, 4.66, 10.47], [3.23, 1.87, 10.71], [-1.62, 4.66, 10.71], [-0.01, 1.87, 10.71], [4.85, 0.89, 11.26], [3.19, 3.75, 11.26], [1.61, 0.93, 11.3], [0.04, 3.75, 11.26], [4.85, 0.93, 13.25], [3.23, 3.73, 13.25], [1.62, 0.93, 13.25], [-0.0, 3.73, 13.25], [1.62, 4.66, 13.87], [3.23, 1.87, 13.87], [-1.62, 4.66, 13.87], [-0.0, 1.87, 13.87], [1.62, 4.66, 15.85], [3.23, 1.87, 15.85], [-1.62, 4.66, 15.85], [-0.0, 1.87, 15.85], [4.85, 0.93, 16.47], [3.23, 3.73, 16.47], [1.62, 0.93, 16.47], [-0.0, 3.73, 16.47], [4.85, 0.93, 18.45], [3.23, 3.73, 18.45], [1.62, 0.93, 18.45], [-0.0, 3.73, 18.45], [1.62, 4.66, 19.07], [3.23, 1.87, 19.07], [-1.62, 4.66, 19.07], [-0.0, 1.87, 19.07], [1.62, 4.66, 21.05], [3.23, 1.87, 21.05], [-1.62, 4.66, 21.05], [-0.0, 1.87, 21.05], [4.85, 0.93, 21.67], [3.23, 3.73, 21.67], [1.62, 0.93, 21.67], [-0.0, 3.73, 21.67], [4.85, 0.93, 23.65], [3.23, 3.73, 23.65], [1.62, 0.93, 23.65], [-0.0, 3.73, 23.65], [1.62, 4.66, 24.27], [3.23, 1.87, 24.27], [-1.62, 4.66, 24.27], [-0.0, 1.87, 24.27], [1.62, 4.67, 26.21], [3.24, 1.87, 26.24], [-1.62, 4.66, 26.24], [-0.01, 1.87, 26.24], [4.85, 0.89, 26.93], [3.19, 3.75, 26.93], [1.62, 0.93, 26.81], [0.04, 3.75, 26.93], [4.85, 0.96, 28.85], [3.24, 3.72, 28.85], [1.61, 0.93, 28.83], [-0.02, 3.73, 28.85], [3.26, 1.88, 29.21], [-1.62, 4.63, 29.21], [-0.03, 1.89, 29.21], [-1.64, 4.68, 53.32], [-0.03, 3.75, 51.78], [-1.64, 4.68, 50.24], [1.59, 0.94, 47.21], [3.21, 0.01, 45.67], [1.59, 0.94, 44.13], [3.21, 0.01, 41.05], [-1.64, 4.67, 39.5], [3.21, 0.01, 37.96], [-1.64, 4.67, 34.96], [-0.01, 3.74, 33.42], [-1.64, 4.67, 31.9], [1.59, 4.68, 53.32], [3.2, 3.75, 51.78], [1.59, 4.68, 50.24], [4.82, 0.94, 47.21], [6.44, 0.01, 45.67], [4.82, 0.94, 44.13], [6.44, 0.01, 41.05], [1.59, 4.67, 39.5], [6.44, 0.01, 37.96], [1.59, 4.67, 34.97], [3.2, 3.74, 33.42], [1.59, 4.67, 31.86], [-0.03, 1.88, 53.32], [1.59, 0.95, 51.78], [-0.03, 1.88, 50.24], [-0.03, 3.74, 47.21], [1.59, 2.81, 45.67], [-0.03, 3.74, 44.13], [1.59, 2.81, 41.05], [-0.03, 1.88, 39.5], [1.59, 2.81, 37.96], [-0.02, 1.87, 34.96], [1.59, 0.94, 33.42], [-0.02, 1.87, 31.9], [3.2, 1.88, 53.32], [4.82, 0.95, 51.78], [3.2, 1.88, 50.24], [3.21, 3.74, 47.21], [4.82, 2.81, 45.67], [3.21, 3.74, 44.13], [4.82, 2.81, 41.05], [3.21, 1.88, 39.5], [4.82, 2.81, 37.96], [3.21, 1.87, 34.96], [4.83, 0.92, 33.42], [3.21, 1.87, 31.9]], "relaxed_positions_A": [[-1.61, 2.81, 7.16], [4.85, 1.05, 7.99], [3.32, 3.68, 7.99], [1.62, 0.94, 8.07], [-0.1, 3.69, 7.99], [1.62, 4.67, 8.39], [3.12, 1.81, 8.77], [-1.62, 4.8, 8.77], [0.11, 1.8, 8.76], [1.62, 4.66, 10.47], [3.23, 1.87, 10.71], [-1.62, 4.66, 10.71], [-0.01, 1.87, 10.71], [4.85, 0.89, 11.26], [3.19, 3.75, 11.26], [1.61, 0.93, 11.3], [0.04, 3.75, 11.26], [4.85, 0.93, 13.25], [3.23, 3.73, 13.25], [1.62, 0.93, 13.25], [0.0, 3.73, 13.25], [1.62, 4.66, 13.87], [3.23, 1.87, 13.87], [-1.62, 4.66, 13.87], [0.0, 1.87, 13.87], [1.62, 4.66, 15.85], [3.23, 1.87, 15.85], [-1.62, 4.66, 15.85], [0.0, 1.87, 15.85], [4.85, 0.93, 16.47], [3.23, 3.73, 16.47], [1.62, 0.93, 16.47], [0.0, 3.73, 16.47], [4.85, 0.93, 18.45], [3.23, 3.73, 18.45], [1.62, 0.93, 18.45], [0.0, 3.73, 18.45], [1.62, 4.66, 19.07], [3.23, 1.87, 19.07], [-1.62, 4.66, 19.07], [0.0, 1.87, 19.07], [1.62, 4.66, 21.05], [3.23, 1.87, 21.05], [-1.62, 4.66, 21.05], [0.0, 1.87, 21.05], [4.85, 0.93, 21.67], [3.23, 3.73, 21.67], [1.62, 0.93, 21.67], [0.0, 3.73, 21.67], [4.85, 0.93, 23.65], [3.23, 3.73, 23.65], [1.62, 0.93, 23.65], [0.0, 3.73, 23.65], [1.62, 4.66, 24.27], [3.23, 1.87, 24.27], [-1.62, 4.66, 24.27], [0.0, 1.87, 24.27], [1.61, 4.67, 26.21], [3.24, 1.87, 26.25], [-1.62, 4.66, 26.25], [-0.01, 1.87, 26.25], [4.85, 0.89, 26.92], [3.19, 3.75, 26.92], [1.61, 0.93, 26.8], [0.04, 3.75, 26.92], [4.85, 0.95, 28.86], [3.24, 3.73, 28.86], [1.61, 0.93, 28.84], [-0.02, 3.73, 28.86], [3.26, 1.88, 29.2], [-1.62, 4.63, 29.2], [-0.03, 1.88, 29.2], [-1.64, 4.67, 53.28], [-0.02, 3.74, 51.74], [-1.64, 4.68, 50.2], [1.6, 0.94, 47.17], [3.21, 0.0, 45.63], [1.6, 0.94, 44.09], [3.21, 0.0, 41.0], [-1.64, 4.67, 39.46], [3.21, 0.0, 37.92], [-1.63, 4.67, 34.86], [-0.0, 3.74, 33.32], [-1.63, 4.67, 31.8], [1.6, 4.67, 53.28], [3.21, 3.74, 51.74], [1.6, 4.68, 50.2], [4.83, 0.94, 47.17], [6.44, 0.0, 45.63], [4.83, 0.94, 44.09], [6.44, 0.0, 41.0], [1.6, 4.67, 39.46], [6.44, 0.0, 37.92], [1.6, 4.67, 34.87], [3.2, 3.74, 33.32], [1.6, 4.67, 31.76], [-0.02, 1.88, 53.28], [1.6, 0.94, 51.74], [-0.02, 1.88, 50.2], [-0.02, 3.73, 47.17], [1.6, 2.8, 45.63], [-0.02, 3.74, 44.09], [1.6, 2.8, 41.0], [-0.02, 1.87, 39.46], [1.6, 2.8, 37.92], [-0.02, 1.87, 34.86], [1.6, 0.94, 33.33], [-0.02, 1.87, 31.8], [3.21, 1.88, 53.28], [4.83, 0.94, 51.74], [3.21, 1.88, 50.2], [3.21, 3.73, 47.17], [4.83, 2.8, 45.63], [3.21, 3.74, 44.09], [4.83, 2.8, 41.0], [3.21, 1.87, 39.46], [4.83, 2.8, 37.92], [3.22, 1.87, 34.86], [4.83, 0.92, 33.32], [3.21, 1.87, 31.8]], "largest_force_eV_per_A": 0.014}, "notes_on_the_results": {"warnings": ["The slab of ZnO carries a field, by which its levels are put 0.93 eV higher at the interface than in its middle. The values are less sure for that.", "Alone, the slab of ZnO has states deep in its gap, as a face that isn't fully reconstructed does. Its bare levels, the dipole and the work may therefore be far from a real surface's, and so may the line-up where the crystals hardly bond.", "The joined cell has next to no gap in r²SCAN, so the offsets depend on how the states there are filled."]}, "run_times": ["structure search with the learned potential PET-MAD and D3 (120 atoms): 211 s on 16 vCPUs (Intel Xeon).", "r²SCAN+rVV10 potentials and edges of a bulk crystal in our DFT code, 2 runs (3 to 4 atoms): 4 to 9 s each on 16 vCPUs (AMD EPYC).", "HSE06 band edges of a bulk crystal in our DFT code, 2 runs (3 to 4 atoms): 13 to 17 s each on 16 vCPUs (AMD EPYC, Intel Xeon).", "r²SCAN+rVV10 relaxation of a slab in our DFT code, 5 runs (48 to 120 atoms): 53 to 920 s each on 16 vCPUs (AMD EPYC).", "r²SCAN+rVV10 single point of a slab in our DFT code, 5 runs (48 to 120 atoms): 27 to 157 s each on 16 vCPUs (AMD EPYC)."]}